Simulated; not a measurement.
{"material": "Pm-3m SmRh(100) on Fm-3m ScN(100)", "family": "metals on semiconductors and insulators", "design": {"substrate": "ScN", "film": "SmRh", "fit": 1}, "method": "One abrupt interface between two stoichiometric slabs in vacuum, at 0 K, with the film strained to the substrate. Indices are on the axes of each space group's standard setting. Each crystal was relaxed beforehand in r²SCAN+rVV10 in VASP. The learned potential PET-MAD ranked its faces and endings, and with D3 chose the arrangement, and but for magnetic metals and some other magnets set the film's thinning and inner displacements and each slab's far face, which DFT holds as they are. r²SCAN+rVV10 in our DFT code (PAW, 480 eV, dipole correction) relaxed up to 6 Å on each side of the interface, and the same atoms of each slab alone, for up to three pairs of endings. The values are those of the pair with the highest work of separation less the cost of its two cuts, which is the potential's less what the bare slabs gain in DFT. Band edges are those of the unstrained bulk crystals in HSE06, plus any spin–orbit shift from r²SCAN in VASP, lined up by the atoms' potentials in each slab's middle, and followed to the interface along any field there.", "check_against_measurements": {"summary": "The barriers were compared with published measurements on 249 pairs, whatever face was measured and with a pair's two barriers related by its measured gap, and were 0.45 eV off for electrons and 0.53 for holes (root mean square), with the largest misses on wide gaps. Their differences between two substrates under one metal beat predicting none, though for electrons only narrowly without the gaps of over 5 eV, but those between two metals on one substrate didn't: they were 0.44 eV off against 0.38, though 70% of those measured at 0.2 eV or more had the right sign. The works were compared with those of 62 pairs, mostly from liquid drops on ceramics or glass and then raised by 28% (the median by which the solid metals' calculated surface energies exceed their liquids' measured surface tensions), and were 0.76 J/m² too high on average, most of all on nitrides, SiC and diamond, and their differences were worse than predicting none (1.04 against 0.54 J/m²). The dipole is unchecked. Where two metals' barriers were calculated to differ by 0.65 eV or more, the measured difference was typically a third of that, so a ranking of metals is the calculation's, and may not hold in real contacts. The 25 electron barriers that were calculated at 0.6 eV or less, with 1.5 eV or more for holes, were 0.5 eV too low on average. About a fifth of the library was added after this comparison: most of its magnets, ordered alloys and semimetals, every crystal of over 24 atoms, and those with Pr, Nd or a noble gas. Eleven electron barriers with those metals, seven of them Cr's, were then 0.77 eV off, or 0.43 without Cr on BN, which was 2.2 eV too low. Three more were stopped unfinished.", "properties": {"electron barrier": {"bar": "missed, with an error in a change of substrate of 0.63 eV, against a bar of 0.40 and 1.31 for predicting no change", "least_change_taken_as_resolved": "0.65 eV"}, "hole barrier": {"bar": "missed, with an error in a change of substrate of 0.80 eV, against a bar of 0.40 and 1.71 for predicting no change", "least_change_taken_as_resolved": "0.8 eV"}}, "failed": {"a barrier's change between two metals on one substrate": "an error of 0.44 eV, against a bar of 0.40 and 0.38 for predicting no change", "work of separation": "an error in a change of 1.04 J/m², against a bar of 0.45 and 0.54 for predicting no change"}}, "known_limit": "Against measurements of liquid metals on crystals with a gap, this method's works of separation did worse than predicting no change. They are those of ideal, clean faces, and can be many times the measured ones, above all on diamond, SiC and nitrides. Where our DFT code holds a lanthanide's 4f shell in the core, it uses pslibrary's PAW files with an added f projector. That projector was set by agreement with VASP, so a repeat in VASP isn't wholly independent. Our DFT code often warns that a k-mesh, which is shifted off Γ, lacks the crystal's symmetry. For 107 bulk crystals with that warning, the HSE06 gaps were within 0.1 eV of VASP's. Its effect on the slabs is untested.", "warnings": ["The 4f electrons of Sm are held in the core, as for a trivalent atom, by pslibrary's PAW files with an added f projector that was set by agreement with VASP.", "Nothing tests how far the two crystals would react in time, or whether this interface could be grown. Other faces, endings or oxygen contents can give very different values."], "caution": "Some of these results are doubtful; see the notes after them.", "substrate": {"formula": "ScN", "space_group": "Fm-3m", "lattice_lengths_A": [4.503, 4.503, 4.503], "face": "(100)", "cells_in_the_ending": 1, "outer_planes_before_relaxing": "ScN, ScN at 2.3 Å", "on_the_relaxed_bare_face": "each element's outermost atom lies at a depth of 0.0 Å for N and 0.0 Å for Sc", "hse06_gap_eV": 0.92, "r2scan_rvv10_gap_without_spin_orbit_coupling_eV": 0.32, "spin_orbit_coupling_included": false, "bare_ionisation_energy_eV": 4.23, "bare_electron_affinity_eV": 3.3}, "film": {"formula": "SmRh", "space_group": "Pm-3m", "lattice_lengths_A": [3.468, 3.468, 3.468], "face": "(100)", "cells_in_the_ending": 1, "outer_planes_before_relaxing": "Rh, Sm at 1.7 Å", "on_the_relaxed_bare_face": "each element's outermost atom lies at a depth of 0.0 Å for Rh and 1.0 Å for Sm", "note": "The lattice lengths are the unstrained crystal's, and the bare levels the strained film's.", "bare_work_function_eV": 4.11}, "fit": "4 cells of SmRh(100) on 5 of ScN(100), with [001] along [01-3], in 50.7 Å² and 132 atoms; the film is strained by +2.6% and +2.6% in the plane and −1.9% along its normal", "values": {"electron_barrier_eV": 0.13, "hole_barrier_eV": 0.79, "work_of_separation_J_per_m2": 2.41, "shortest_distance_across_A": 2.17, "interface_dipole_eV": 0.68}, "standard_errors": {"electron_barrier_eV": 0.2, "hole_barrier_eV": 0.2, "interface_dipole_eV": 0.2}, "definitions": {"electron_barrier_eV": "The substrate's conduction edge less the Fermi level.", "hole_barrier_eV": "The Fermi level less the substrate's valence edge.", "work_of_separation_J_per_m2": "The energy to part the interface into two relaxed slabs, with the film still strained.", "shortest_distance_across_A": "The shortest distance between an atom of the substrate and one of the film.", "interface_dipole_eV": "How far joining raises the film's levels against the substrate's, from where a common vacuum level puts them.", "standard_errors": "Rough allowances for tied endings, a field in a slab, charge in r²SCAN's bands or a semimetal's gap on the k-mesh. They aren't statistical, and leave out the method's own error."}, "search": ["the learned potential PET-MAD, with D3's dispersion, relaxed 32 placings of 2 pairs of endings, and has a work of separation of 2.42 J/m² for this one", "ScN ends, before relaxing and in one cell of its face, in ScN, ScN at 2.3 Å", "SmRh ends, before relaxing and in one cell of its face, in Rh, Sm at 1.7 Å", "the potential has no spin, and was given Y in place of Sm"], "other_endings": ["in the same DFT with SmRh ending in Sm, Rh at 1.7 Å, which ranks 0.94 J/m² behind: electron barrier −0.18 eV, hole barrier 1.10 eV, dipole −0.07 eV and work of separation 1.44 J/m², with a bare work function of 3.06 eV for SmRh and Sm–N nearest across (its joined cell's furthest atom, of Sm, moved 0.86 Å; less sure, for charge in r²SCAN's own bands and a negative barrier)"], "bonding": "shortest distance across 2.17 Å (Rh–N, the film's atom first); contacts within 1.17 times their covalent radii and 0.7 Å of both atoms' shortest: Rh–N 7.9 per nm² at 2.17 Å, Rh–Sc 7.9 per nm² at 2.63 Å, Sm–N 2.0 per nm² at 2.68 Å, Sm–Sc 2.0 per nm² at 3.56 Å", "structure": {"cell_A": [[3.184, 6.369, 0.0], [-6.369, 3.184, 0.0], [0.0, 0.0, 48.0]], "symbols": "Sc N Sc N Sc N Sc N Sc N Sc N Sc N Sc N Sc N Sc N Sc N Sc N Sc N Sc N Sc N Sc N Sc N Sc N Sc N Sc N Sc N Sc N Sc N Sc N Sc N Sc N Sc N Sc N Sc N Sc N Sc N Sc N Sc N Sc N Sc N Sc N Sc N Sc N Sc N Sc N Sc N Sc N Sc N Sc N Sc N Sc N Sc N Sc N Sc N Sc N Sm Rh Sm Rh Sm Rh Sm Rh Sm Rh Sm Rh Sm Rh Sm Rh Sm Rh Sm Rh Sm Rh Sm Rh Sm Rh Sm Rh Sm Rh Sm Rh", "substrate_atoms": 100, "positions_from_the_learned_potential_A": [[-1.59, 4.78, 7.42], [-3.18, 3.18, 7.39], [-3.18, 3.18, 9.59], [-1.59, 4.78, 9.57], [-1.59, 4.78, 11.81], [-3.18, 3.18, 11.81], [-3.18, 3.18, 14.06], [-1.59, 4.78, 14.06], [-1.59, 4.78, 16.31], [-3.18, 3.18, 16.31], [-3.18, 3.18, 18.56], [-1.59, 4.78, 18.56], [-1.59, 4.78, 20.81], [-3.18, 3.18, 20.81], [-3.18, 3.18, 23.03], [-1.59, 4.78, 23.03], [-1.59, 4.78, 25.24], [-3.18, 3.18, 25.26], [-3.13, 3.16, 27.43], [-1.59, 4.78, 27.49], [-1.59, 7.96, 7.42], [-3.18, 6.37, 7.39], [-3.18, 6.37, 9.59], [-1.59, 7.96, 9.57], [-1.59, 7.96, 11.81], [-3.18, 6.37, 11.81], [-3.18, 6.37, 14.06], [-1.59, 7.96, 14.06], [-1.59, 7.96, 16.31], [-3.18, 6.37, 16.31], [-3.18, 6.37, 18.56], [-1.59, 7.96, 18.56], [-1.59, 7.96, 20.81], [-3.18, 6.37, 20.81], [-3.19, 6.37, 23.03], [-1.59, 7.96, 23.03], [-1.6, 7.96, 25.26], [-3.19, 6.36, 25.26], [-3.21, 6.32, 27.43], [-1.62, 7.94, 27.43], [-4.78, 4.78, 7.42], [-3.18, 9.55, 7.39], [-6.37, 3.18, 9.59], [-4.78, 4.78, 9.57], [-4.78, 4.78, 11.81], [0.0, 0.0, 11.81], [-6.37, 3.18, 14.06], [-4.78, 4.78, 14.06], [-4.78, 4.78, 16.31], [-6.37, 3.18, 16.31], [-6.37, 3.18, 18.56], [-4.78, 4.78, 18.56], [-4.78, 4.78, 20.81], [-6.37, 3.18, 20.81], [3.18, 6.37, 23.03], [-4.78, 4.78, 23.03], [-4.77, 4.77, 25.26], [-0.0, 0.0, 25.26], [-6.37, 3.19, 27.47], [-4.75, 4.75, 27.43], [1.59, 4.78, 7.42], [0.0, 3.18, 7.39], [0.0, 3.18, 9.59], [1.59, 4.78, 9.57], [1.59, 4.78, 11.81], [0.0, 3.18, 11.81], [0.0, 3.18, 14.06], [1.59, 4.78, 14.06], [1.59, 4.78, 16.31], [0.0, 3.18, 16.31], [0.0, 3.18, 18.56], [1.59, 4.78, 18.56], [1.59, 4.78, 20.81], [0.0, 3.18, 20.81], [0.0, 3.18, 23.03], [1.59, 4.78, 23.03], [1.59, 4.79, 25.26], [0.01, 3.19, 25.26], [0.03, 3.24, 27.43], [1.57, 4.8, 27.43], [-1.59, 1.59, 7.42], [0.0, 6.37, 7.39], [0.0, 6.37, 9.59], [-1.59, 1.59, 9.57], [-1.59, 1.59, 11.81], [0.0, 6.37, 11.81], [0.0, 6.37, 14.06], [-1.59, 1.59, 14.06], [-1.59, 1.59, 16.31], [0.0, 6.37, 16.31], [0.0, 6.37, 18.56], [-1.59, 1.59, 18.56], [-1.59, 1.59, 20.81], [0.0, 6.37, 20.81], [0.0, 6.37, 23.03], [-1.59, 1.59, 23.03], [-1.58, 1.59, 25.26], [-0.01, 6.38, 25.26], [-0.05, 6.4, 27.43], [-1.57, 1.61, 27.43], [-1.57, 4.77, 40.61], [0.82, 5.57, 39.14], [-1.56, 4.78, 37.39], [0.82, 5.57, 35.79], [-1.57, 4.78, 34.09], [0.75, 5.53, 32.5], [-1.59, 4.78, 30.18], [1.21, 5.34, 29.48], [-3.16, 1.58, 40.61], [-0.77, 2.38, 39.14], [-3.16, 1.59, 37.39], [-0.77, 2.39, 35.79], [-3.16, 1.59, 34.09], [-0.83, 2.45, 32.51], [-3.19, 1.6, 30.87], [-1.04, 1.97, 29.48], [-4.75, 6.36, 40.61], [-2.37, 7.16, 39.14], [-4.75, 6.37, 37.39], [-2.36, 7.16, 35.79], [-4.75, 6.37, 34.09], [-2.33, 7.1, 32.5], [1.59, 3.19, 30.87], [-2.15, 7.58, 29.49], [-6.34, 3.18, 40.61], [-3.96, 3.97, 39.14], [-6.34, 3.18, 37.39], [-3.96, 3.98, 35.79], [-6.34, 3.18, 34.09], [-3.91, 4.03, 32.5], [0.0, 0.01, 31.05], [-4.39, 4.22, 29.49]], "relaxed_positions_A": [[-1.59, 4.78, 7.42], [-3.18, 3.18, 7.39], [-3.18, 3.18, 9.59], [-1.59, 4.78, 9.57], [-1.59, 4.78, 11.81], [-3.18, 3.18, 11.81], [-3.18, 3.18, 14.06], [-1.59, 4.78, 14.06], [-1.59, 4.78, 16.31], [-3.18, 3.18, 16.31], [-3.18, 3.18, 18.56], [-1.59, 4.78, 18.56], [-1.59, 4.78, 20.81], [-3.18, 3.18, 20.81], [-3.18, 3.18, 23.05], [-1.59, 4.78, 23.05], [-1.59, 4.78, 25.28], [-3.18, 3.17, 25.29], [-3.14, 3.15, 27.48], [-1.59, 4.78, 27.51], [-1.59, 7.96, 7.42], [-3.18, 6.37, 7.39], [-3.18, 6.37, 9.59], [-1.59, 7.96, 9.57], [-1.59, 7.96, 11.81], [-3.18, 6.37, 11.81], [-3.18, 6.37, 14.06], [-1.59, 7.96, 14.06], [-1.59, 7.96, 16.31], [-3.18, 6.37, 16.31], [-3.18, 6.37, 18.56], [-1.59, 7.96, 18.56], [-1.59, 7.96, 20.81], [-3.18, 6.37, 20.81], [-3.19, 6.37, 23.05], [-1.6, 7.96, 23.05], [-1.61, 7.96, 25.29], [-3.2, 6.36, 25.29], [-3.21, 6.32, 27.48], [-1.63, 7.93, 27.48], [-4.78, 4.78, 7.42], [-3.18, 9.55, 7.39], [-6.37, 3.18, 9.59], [-4.78, 4.78, 9.57], [-4.78, 4.78, 11.81], [0.0, 0.0, 11.81], [-6.37, 3.18, 14.06], [-4.78, 4.78, 14.06], [-4.78, 4.78, 16.31], [-6.37, 3.18, 16.31], [-6.37, 3.18, 18.56], [-4.78, 4.78, 18.56], [-4.78, 4.78, 20.81], [-6.37, 3.18, 20.81], [3.18, 6.37, 23.05], [-4.78, 4.77, 23.05], [-4.77, 4.76, 25.29], [0.0, 0.0, 25.29], [-6.37, 3.18, 27.53], [-4.74, 4.74, 27.48], [1.59, 4.78, 7.42], [0.0, 3.18, 7.39], [0.0, 3.18, 9.59], [1.59, 4.78, 9.57], [1.59, 4.78, 11.81], [0.0, 3.18, 11.81], [0.0, 3.18, 14.06], [1.59, 4.78, 14.06], [1.59, 4.78, 16.31], [0.0, 3.18, 16.31], [0.0, 3.18, 18.56], [1.59, 4.78, 18.56], [1.59, 4.78, 20.81], [0.0, 3.18, 20.81], [0.0, 3.18, 23.05], [1.59, 4.78, 23.05], [1.59, 4.79, 25.29], [0.01, 3.19, 25.29], [0.03, 3.23, 27.48], [1.56, 4.82, 27.48], [-1.59, 1.59, 7.42], [0.0, 6.37, 7.39], [0.0, 6.37, 9.59], [-1.59, 1.59, 9.57], [-1.59, 1.59, 11.81], [0.0, 6.37, 11.81], [0.0, 6.37, 14.06], [-1.59, 1.59, 14.06], [-1.59, 1.59, 16.31], [0.0, 6.37, 16.31], [0.0, 6.37, 18.56], [-1.59, 1.59, 18.56], [-1.59, 1.59, 20.81], [0.0, 6.37, 20.81], [-0.0, 6.37, 23.05], [-1.59, 1.59, 23.05], [-1.58, 1.59, 25.29], [-0.01, 6.38, 25.29], [-0.05, 6.4, 27.48], [-1.55, 1.63, 27.48], [-1.59, 4.77, 40.73], [0.8, 5.57, 39.26], [-1.59, 4.78, 37.5], [0.8, 5.57, 35.9], [-1.59, 4.78, 34.2], [0.76, 5.55, 32.61], [-1.59, 4.78, 30.19], [1.18, 5.34, 29.55], [-3.18, 1.59, 40.73], [-0.8, 2.38, 39.26], [-3.18, 1.59, 37.5], [-0.79, 2.39, 35.9], [-3.18, 1.59, 34.2], [-0.81, 2.43, 32.61], [-3.18, 1.59, 30.94], [-1.03, 2.0, 29.55], [-4.77, 6.36, 40.73], [-2.39, 7.16, 39.26], [-4.77, 6.37, 37.5], [-2.39, 7.17, 35.9], [-4.77, 6.37, 34.2], [-2.37, 7.13, 32.61], [1.59, 3.19, 30.94], [-2.15, 7.55, 29.55], [-6.37, 3.18, 40.73], [-3.98, 3.98, 39.26], [-6.36, 3.19, 37.5], [-3.98, 3.98, 35.9], [-6.37, 3.19, 34.2], [-3.94, 4.0, 32.61], [0.0, 0.0, 31.09], [-4.36, 4.22, 29.55]], "largest_force_eV_per_A": 0.067}, "notes_on_the_results": {"warnings": ["The Fermi level has reached r²SCAN's own conduction band, whose carriers hold it back, so the barriers are less sure. The edges are read just behind the relaxed atoms."]}, "run_times": ["structure search with the learned potential PET-MAD and D3 (132 atoms): 170 s on 16 vCPUs (AMD EPYC).", "r²SCAN+rVV10 potentials and edges of a bulk crystal in our DFT code (2 atoms): 3 s on 16 vCPUs (AMD EPYC).", "HSE06 band edges of a bulk crystal in our DFT code (2 atoms): 4 s on 16 vCPUs (AMD EPYC).", "r²SCAN+rVV10 relaxation of a slab in our DFT code, 5 runs (32 to 132 atoms): 54 to 244 s each on 16 vCPUs (AMD EPYC, Intel Xeon).", "r²SCAN+rVV10 single point of a slab in our DFT code, 2 runs (132 atoms): 240 to 503 s each on 60 vCPUs (AMD EPYC, Intel Xeon).", "r²SCAN+rVV10 single point of a slab in our DFT code (100 atoms): 188 s on 16 vCPUs (AMD EPYC).", "r²SCAN+rVV10 single point of a slab in our DFT code, 2 runs (32 atoms): 121 to 165 s each on 16 vCPUs (AMD EPYC)."]}